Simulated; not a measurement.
{"material": "Pm-3m HfRu(111) on R-3c FeBO₃(0001)", "family": "metals on semiconductors and insulators", "design": {"substrate": "FeBO3", "film": "HfRu", "fit": 1}, "method": "One abrupt interface between two stoichiometric slabs in vacuum, at 0 K, with the film strained to the substrate. Indices are on the axes of each space group's standard setting. Each crystal was relaxed beforehand in r²SCAN+rVV10 in VASP. The learned potential PET-MAD ranked its faces and endings, and with D3 chose the arrangement, and but for magnetic metals and some other magnets set the film's thinning and inner displacements and each slab's far face, which DFT holds as they are. r²SCAN+rVV10 in our DFT code (PAW, 480 eV, dipole correction) relaxed up to 6 Å on each side of the interface, and the same atoms of each slab alone, for up to three pairs of endings. The values are those of the pair with the highest work of separation less the cost of its two cuts, which is the potential's less what the bare slabs gain in DFT. Band edges are those of the unstrained bulk crystals in HSE06, plus any spin–orbit shift from r²SCAN in VASP, lined up by the atoms' potentials in each slab's middle, and followed to the interface along any field there.", "check_against_measurements": {"summary": "The barriers were compared with published measurements on 249 pairs, whatever face was measured and with a pair's two barriers related by its measured gap, and were 0.45 eV off for electrons and 0.53 for holes (root mean square), with the largest misses on wide gaps. Their differences between two substrates under one metal beat predicting none, though for electrons only narrowly without the gaps of over 5 eV, but those between two metals on one substrate didn't: they were 0.44 eV off against 0.38, though 70% of those measured at 0.2 eV or more had the right sign. The works were compared with those of 62 pairs, mostly from liquid drops on ceramics or glass and then raised by 28% (the median by which the solid metals' calculated surface energies exceed their liquids' measured surface tensions), and were 0.76 J/m² too high on average, most of all on nitrides, SiC and diamond, and their differences were worse than predicting none (1.04 against 0.54 J/m²). The dipole is unchecked. Where two metals' barriers were calculated to differ by 0.65 eV or more, the measured difference was typically a third of that, so a ranking of metals is the calculation's, and may not hold in real contacts. The 25 electron barriers that were calculated at 0.6 eV or less, with 1.5 eV or more for holes, were 0.5 eV too low on average. About a fifth of the library was added after this comparison: most of its magnets, ordered alloys and semimetals, every crystal of over 24 atoms, and those with Pr, Nd or a noble gas. Eleven electron barriers with those metals, seven of them Cr's, were then 0.77 eV off, or 0.43 without Cr on BN, which was 2.2 eV too low. Three more were stopped unfinished.", "properties": {"electron barrier": {"bar": "missed, with an error in a change of substrate of 0.63 eV, against a bar of 0.40 and 1.31 for predicting no change", "least_change_taken_as_resolved": "0.65 eV"}, "hole barrier": {"bar": "missed, with an error in a change of substrate of 0.80 eV, against a bar of 0.40 and 1.71 for predicting no change", "least_change_taken_as_resolved": "0.8 eV"}}, "failed": {"a barrier's change between two metals on one substrate": "an error of 0.44 eV, against a bar of 0.40 and 0.38 for predicting no change", "work of separation": "an error in a change of 1.04 J/m², against a bar of 0.45 and 0.54 for predicting no change"}}, "known_limit": "Against measurements of liquid metals on crystals with a gap, this method's works of separation did worse than predicting no change. They are those of ideal, clean faces, and can be many times the measured ones, above all on diamond, SiC and nitrides. Our DFT code often warns that a k-mesh, which is shifted off Γ, lacks the crystal's symmetry. For 107 bulk crystals with that warning, the HSE06 gaps were within 0.1 eV of VASP's. Its effect on the slabs is untested.", "warnings": ["HSE06 can miss a magnet's gap by over 1 eV. It makes those of iron(III)'s and chromium(III)'s oxides too wide, and those of manganese(II)'s compounds too narrow.", "Nothing tests how far the two crystals would react in time, or whether this interface could be grown. Other faces, endings or oxygen contents can give very different values."], "caution": "Some of these results are doubtful; see the notes after them.", "substrate": {"formula": "FeBO3", "space_group": "R-3c", "lattice_lengths_A": [4.614, 4.614, 14.378], "face": "(0001)", "cells_in_the_ending": 2, "outer_planes_before_relaxing": "BO₃, Fe₂ at 1.2 Å, B₂O₆ at 2.4 Å", "on_the_relaxed_bare_face": "each element's outermost atom lies at a depth of 0.0 Å for B, 0.0 Å for O and 1.1 Å for Fe", "space_group_note": "The group is that without the spins. The cell was relaxed in a magnetic order of lower symmetry.", "hse06_gap_eV": 3.73, "r2scan_rvv10_gap_without_spin_orbit_coupling_eV": 1.78, "spin_orbit_coupling_included": false, "bare_ionisation_energy_eV": 9.03, "bare_electron_affinity_eV": 5.3}, "film": {"formula": "HfRu", "space_group": "Pm-3m", "lattice_lengths_A": [3.219, 3.219, 3.219], "face": "(111)", "cells_in_the_ending": 1, "outer_planes_before_relaxing": "Ru, Hf at 0.9 Å, Ru at 1.9 Å, Hf at 2.8 Å", "on_the_relaxed_bare_face": "each element's outermost atom lies at a depth of 0.0 Å for Ru and 0.7 Å for Hf", "note": "The lattice lengths are the unstrained crystal's, and the bare levels the strained film's.", "bare_work_function_eV": 4.22}, "fit": "2 cells of HfRu(111) on 2 of FeBO₃(0001), with [10-1] along [11-20], in 36.9 Å² and 108 atoms; the film is strained by +1.3% and +1.3% in the plane and −0.9% along its normal", "values": {"electron_barrier_eV": 1.0, "hole_barrier_eV": 2.73, "work_of_separation_J_per_m2": 2.64, "shortest_distance_across_A": 2.16, "interface_dipole_eV": -2.08}, "standard_errors": {}, "definitions": {"electron_barrier_eV": "The substrate's conduction edge less the Fermi level.", "hole_barrier_eV": "The Fermi level less the substrate's valence edge.", "work_of_separation_J_per_m2": "The energy to part the interface into two relaxed slabs, with the film still strained.", "shortest_distance_across_A": "The shortest distance between an atom of the substrate and one of the film.", "interface_dipole_eV": "How far joining raises the film's levels against the substrate's, from where a common vacuum level puts them."}, "search": ["the learned potential PET-MAD, with D3's dispersion, relaxed 32 placings of 2 pairs of endings, and has a work of separation of 2.70 J/m² for this one", "FeBO₃(0001) is made neutral by a partly filled outer plane, and ends, before relaxing and in 2 cells of its face, in BO₃, Fe₂ at 1.2 Å, B₂O₆ at 2.4 Å", "HfRu ends, before relaxing and in one cell of its face, in Ru, Hf at 0.9 Å, Ru at 1.9 Å, Hf at 2.8 Å", "the potential has no spin, and was given Ga in place of Fe"], "other_endings": ["in the same DFT with HfRu ending in Hf, Ru at 0.9 Å, Hf at 1.9 Å, Ru at 2.8 Å, which ranks 0.19 J/m² behind: electron barrier 1.00 eV, hole barrier 2.73 eV, dipole −2.98 eV and work of separation 2.44 J/m², with a bare work function of 3.32 eV for HfRu and Hf–O nearest across (its joined cell's furthest atom, of O, moved 1.20 Å; less sure, for states deep in a bare slab's gap and a rearranged joined cell)"], "bonding": "shortest distance across 2.16 Å (Hf–O, the film's atom first); contacts within 1.17 times their covalent radii and 0.7 Å of both atoms' shortest: Hf–O 8.1 per nm² at 2.16–2.27 Å, Ru–O 8.1 per nm² at 2.17–2.31 Å", "magnetism": ["bulk FeBO₃ is antiferromagnetic, with 4.1 µB on Fe, which came lowest from 6 collinear starts in VASP's r²SCAN before it was relaxed, by 56 meV for each magnetic atom; longer and non-collinear orders weren't tried, and the real crystal's may differ", "in our DFT code's spheres, which differ from VASP's, its magnetic atoms nearest the interface have 3.5 µB on Fe, against 3.6 µB on Fe at the bare face; inside the slab they have 3.9 µB on Fe", "FeBO₃'s cells are counted as magnetic ones, and its slab's moments needn't cancel", "with spins started as in the bulk, the joined cell has 0.6 µB, and its parts 0.0"], "moments_of_the_structures_atoms_bohr_magnetons": [0.01, 0.23, 0.17, 0.19, 3.54, 3.61, 0.0, 0.04, 0.03, 0.03, 0.0, -0.06, 0.01, -0.04, -3.85, -3.84, -0.0, 0.02, 0.0, 0.01, 0.0, -0.0, -0.01, 0.0, 3.9, 3.89, 0.0, -0.0, -0.0, -0.0, -0.0, -0.0, 0.0, -0.0, -3.93, -3.92, -0.0, 0.0, 0.0, 0.0, -0.0, 0.0, 0.0, 0.0, 3.92, 3.92, -0.0, -0.0, 0.0, -0.0, 0.0, -0.0, -0.0, 0.0, -3.91, -3.91, 0.0, 0.01, 0.01, 0.0, -0.0, -0.01, -0.02, -0.0, 3.83, 3.69, -0.0, -0.03, -0.01, -0.03, -0.0, -0.04, -0.05, -0.02, -3.51, -3.47, -0.01, -0.05, -0.0, -0.03, 0.0, 0.0, 0.0, 0.0, 0.0, -0.0, 0.0, -0.0, 0.0, -0.01, 0.01, -0.07, 0.0, -0.03, 0.0, 0.0, 0.0, 0.0, 0.0, -0.0, 0.0, -0.01, 0.0, 0.0, 0.01, -0.01, 0.01, -0.14], "structure": {"cell_A": [[-2.307, 3.996, 0.0], [-6.921, -3.996, 0.0], [0.0, 0.0, 44.8]], "symbols": "B O O O Fe Fe B O O O B O O O Fe Fe B O O O B O O O Fe Fe B O O O B O O O Fe Fe B O O O B O O O Fe Fe B O O O B O O O Fe Fe B O O O B O O O Fe Fe B O O O B O O O Fe Fe O O B O Hf Ru Hf Ru Hf Ru Hf Ru Hf Ru Hf Ru Hf Ru Hf Ru Hf Ru Hf Ru Hf Ru Hf Ru Hf Ru Hf Ru", "substrate_atoms": 80, "positions_from_the_learned_potential_A": [[-2.38, 3.88, 6.53], [-1.47, -0.33, 6.52], [-6.41, -2.88, 6.54], [-8.52, -1.22, 6.6], [-2.19, -1.2, 7.9], [-7.07, -1.56, 7.62], [-4.64, -2.64, 8.64], [-3.1, 0.2, 8.8], [-5.55, 1.36, 8.52], [-2.97, 2.54, 9.0], [-2.32, 1.34, 8.93], [-7.57, 0.16, 8.86], [-0.96, 1.27, 8.96], [-5.32, -1.42, 8.65], [-4.68, -0.03, 9.95], [-9.15, 0.02, 10.06], [-6.91, -1.32, 11.19], [-1.63, -0.14, 11.19], [-8.28, -1.32, 11.22], [-3.96, 1.45, 11.16], [-2.32, -1.34, 11.17], [-6.22, -0.13, 11.15], [-3.71, -1.36, 11.09], [-6.21, -2.51, 11.18], [-2.31, 1.33, 12.34], [-4.61, -2.66, 12.34], [-4.61, 0.0, 13.53], [-3.0, 2.8, 13.53], [-3.24, 0.0, 13.53], [-7.61, -2.8, 13.53], [-6.92, -4.0, 13.53], [-5.3, -1.19, 13.53], [-7.85, 0.0, 13.53], [-5.3, 1.19, 13.53], [-2.31, -1.33, 14.73], [-6.92, -1.33, 14.73], [-4.61, -2.66, 15.93], [-1.62, 2.53, 15.93], [-5.99, -2.66, 15.93], [-1.62, 0.14, 15.93], [-2.31, 1.33, 15.93], [-3.92, -1.47, 15.93], [-3.69, 1.33, 15.93], [-6.23, 0.14, 15.93], [-6.92, -4.0, 17.13], [-4.61, 0.0, 17.13], [-2.31, -1.33, 18.33], [-7.61, -2.53, 18.33], [-3.24, 2.66, 18.33], [-7.61, -0.14, 18.33], [-6.92, -1.33, 18.33], [-5.3, 1.47, 18.33], [-5.54, -1.33, 18.33], [-3.0, -0.14, 18.33], [-2.31, 1.33, 19.53], [-4.61, -2.66, 19.53], [-4.61, -0.0, 20.71], [-6.22, -2.8, 20.73], [-5.99, 0.02, 20.75], [-8.53, -1.18, 20.71], [-6.92, -3.99, 20.67], [-3.92, 1.18, 20.72], [-1.38, -0.0, 20.7], [-3.95, -1.21, 20.74], [-6.88, -1.31, 21.83], [-4.65, 2.64, 21.82], [-2.33, 1.32, 22.97], [-7.57, 0.14, 23.09], [-0.95, 1.39, 22.98], [-5.3, -1.48, 23.2], [-4.58, -2.64, 23.17], [-2.94, 0.11, 23.05], [-5.52, 1.35, 23.19], [-3.06, 2.49, 22.96], [-2.33, 3.95, 23.9], [-4.49, 0.03, 24.29], [-6.76, -0.65, 25.58], [-7.27, -3.04, 25.49], [-7.69, -1.68, 25.7], [-2.11, 2.58, 25.36], [-5.4, -0.42, 38.28], [-5.39, -3.09, 37.38], [-7.7, -1.76, 36.63], [-5.4, -0.43, 35.66], [-5.4, -3.09, 34.74], [-7.71, -1.76, 33.8], [-5.4, -0.43, 32.87], [-5.4, -3.09, 31.94], [-7.73, -1.77, 30.99], [-5.39, -0.43, 30.13], [-5.41, -3.09, 29.2], [-7.73, -1.76, 28.34], [-5.39, -0.42, 27.2], [-5.44, -3.04, 26.76], [-0.78, -0.42, 38.28], [-3.09, 0.91, 37.38], [-3.09, -1.76, 36.63], [-0.78, -0.43, 35.66], [-3.09, 0.9, 34.74], [-3.09, -1.76, 33.8], [-0.79, -0.43, 32.87], [-3.1, 0.91, 31.94], [-3.08, -1.75, 30.96], [-0.81, -0.43, 30.11], [-3.1, 0.89, 29.08], [-3.11, -1.78, 28.25], [-3.11, 3.53, 27.17], [-3.11, 0.84, 26.5]], "relaxed_positions_A": [[-2.38, 3.88, 6.53], [-1.47, -0.33, 6.52], [-6.41, -2.88, 6.54], [-8.52, -1.22, 6.6], [-2.19, -1.2, 7.9], [-7.07, -1.56, 7.62], [-4.64, -2.64, 8.64], [-3.1, 0.2, 8.8], [-5.55, 1.36, 8.52], [-2.97, 2.54, 9.0], [-2.32, 1.34, 8.93], [-7.57, 0.16, 8.86], [-0.96, 1.27, 8.96], [-5.32, -1.42, 8.65], [-4.68, -0.03, 9.95], [-9.15, 0.02, 10.06], [-6.91, -1.32, 11.19], [-1.63, -0.14, 11.19], [-8.28, -1.32, 11.22], [-3.96, 1.45, 11.16], [-2.32, -1.34, 11.17], [-6.22, -0.13, 11.15], [-3.71, -1.36, 11.09], [-6.21, -2.51, 11.18], [-2.31, 1.33, 12.34], [-4.61, -2.66, 12.34], [-4.61, 0.0, 13.53], [-3.0, 2.8, 13.53], [-3.24, 0.0, 13.53], [-7.61, -2.8, 13.53], [-6.92, -4.0, 13.53], [-5.3, -1.19, 13.53], [-7.85, 0.0, 13.53], [-5.3, 1.19, 13.53], [-2.31, -1.33, 14.73], [-6.92, -1.33, 14.73], [-4.61, -2.66, 15.93], [-1.62, 2.53, 15.93], [-5.99, -2.66, 15.93], [-1.62, 0.14, 15.93], [-2.31, 1.33, 15.93], [-3.92, -1.47, 15.93], [-3.69, 1.33, 15.93], [-6.23, 0.14, 15.93], [-6.92, -4.0, 17.13], [-4.61, 0.0, 17.13], [-2.31, -1.33, 18.33], [-7.61, -2.53, 18.33], [-3.24, 2.66, 18.33], [-7.61, -0.14, 18.33], [-6.92, -1.33, 18.33], [-5.3, 1.47, 18.33], [-5.54, -1.33, 18.33], [-3.0, -0.14, 18.33], [-2.31, 1.33, 19.53], [-4.61, -2.66, 19.53], [-4.62, -0.01, 20.74], [-6.24, -2.81, 20.71], [-5.99, 0.02, 20.76], [-8.56, -1.19, 20.71], [-6.94, -4.0, 20.69], [-3.91, 1.16, 20.75], [-1.39, 0.0, 20.72], [-3.97, -1.22, 20.77], [-6.92, -1.34, 21.86], [-4.67, 2.64, 21.9], [-2.36, 1.31, 23.12], [-7.6, 0.1, 23.09], [-1.0, 1.4, 23.07], [-5.39, -1.55, 23.28], [-4.65, -2.69, 23.23], [-2.95, 0.09, 23.3], [-5.59, 1.38, 23.36], [-3.11, 2.45, 23.08], [-2.36, 3.95, 24.0], [-4.63, -0.03, 24.22], [-6.69, -0.54, 25.64], [-7.15, -2.94, 25.65], [-7.59, -1.61, 25.7], [-2.05, 2.58, 25.58], [-5.35, -0.39, 38.37], [-5.35, -3.06, 37.46], [-7.66, -1.73, 36.72], [-5.35, -0.4, 35.75], [-5.35, -3.06, 34.83], [-7.66, -1.73, 33.89], [-5.36, -0.39, 32.95], [-5.36, -3.06, 32.03], [-7.68, -1.73, 31.1], [-5.35, -0.4, 30.24], [-5.35, -3.05, 29.31], [-7.65, -1.71, 28.49], [-5.34, -0.38, 27.33], [-5.36, -2.97, 26.86], [-0.74, -0.39, 38.37], [-3.04, 0.94, 37.46], [-3.04, -1.73, 36.72], [-0.74, -0.4, 35.75], [-3.05, 0.94, 34.83], [-3.05, -1.73, 33.89], [-0.74, -0.39, 32.95], [-3.05, 0.94, 32.03], [-3.03, -1.72, 31.07], [-0.76, -0.39, 30.2], [-3.06, 0.93, 29.21], [-3.06, -1.75, 28.39], [-3.03, 3.59, 27.3], [-3.06, 0.81, 26.67]], "largest_force_eV_per_A": 0.076}, "notes_on_the_results": {"warnings": ["Alone, the slab of FeBO₃ has states deep in its gap, as a face that isn't fully reconstructed does. Its bare levels, the dipole and the work may therefore be far from a real surface's, and so may the line-up where the crystals hardly bond."]}, "run_times": ["structure search with the learned potential PET-MAD and D3 (108 atoms): 269 s on 16 vCPUs (AMD EPYC).", "r²SCAN+rVV10 potentials and edges of a bulk crystal in our DFT code (10 atoms): 12 s on 16 vCPUs (AMD EPYC).", "HSE06 band edges of a bulk crystal in our DFT code (10 atoms): 19 s on 16 vCPUs (AMD EPYC).", "r²SCAN+rVV10 relaxation of a slab in our DFT code, 6 runs (28 to 108 atoms): 39 to 3,831 s each on 16 vCPUs (Intel Xeon).", "r²SCAN+rVV10 single point of a slab in our DFT code, 2 runs (108 atoms): 402 to 906 s each on 60 vCPUs (AMD EPYC).", "r²SCAN+rVV10 single point of a slab in our DFT code, 3 runs (28 to 80 atoms): 43 to 184 s each on 16 vCPUs (Intel Xeon)."]}